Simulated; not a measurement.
{"material": "P6₃/mmc C(0001) on P4₂/mnm PbO₂(100)", "family": "metals on semiconductors and insulators", "design": {"substrate": "PbO2", "film": "C P6_3/mmc", "fit": 1}, "method": "Our DFT code. r²SCAN+rVV10 with PAW at 480 eV and a dipole correction, on two stoichiometric slabs that meet at one interface, in vacuum. A metal's slab is about 12 Å thick, and another's about 18 to 22 Å, or less in the densest crystals. The learned potential PET-MAD, with D3, thins the strained film, relaxes each slab's far face, and searches the placings of a few stored endings. It moves a magnetic metal, and some other magnets, only as a whole, and those thin as a usual metal does. For up to three pairs of endings, DFT then relaxes up to 6 Å on each side of the interface, with the rest of the film rigid, and the same atoms of each slab alone. The values are those of the pair with the highest work of separation less the cost of its two cuts, which is the potential's less what the bare slabs gain in DFT. Band edges are the unstrained bulk crystals' in HSE06, plus spin–orbit shifts from r²SCAN in VASP where an element is as heavy as Cu (in a magnet, only with Se, Br, Te or I). They are lined up by the atoms' potentials in each slab's middle, and followed to the interface along any field there. Where a metal's carriers enter r²SCAN's own bands, they are read just behind the relaxed atoms. The crystals were relaxed once beforehand in VASP's r²SCAN+rVV10, and PET-MAD ranked their faces.", "check_against_measurements": {"summary": "The barriers were compared with published measurements on 249 pairs, whatever face was measured and with a pair's two barriers related by its measured gap, and were 0.45 eV off for electrons and 0.53 for holes (root mean square), with the largest misses on wide gaps. Their differences between two substrates under one metal beat predicting none, though for electrons only narrowly without the gaps of over 5 eV, but those between two metals on one substrate didn't: they were 0.44 eV off against 0.38, though 70% of those measured at 0.2 eV or more had the right sign. The works were compared with those of 62 pairs, mostly from liquid drops on ceramics or glass and then raised by 28% (the median by which the solid metals' calculated surface energies exceed their liquids' measured surface tensions), and were 0.76 J/m² too high on average, most of all on nitrides, SiC and diamond, and their differences were worse than predicting none (1.04 against 0.54 J/m²). The dipole is unchecked. Where two metals' barriers were calculated to differ by 0.65 eV or more, the measured difference was typically a third of that, so a ranking of metals is the calculation's, and may not hold in real contacts. The 25 electron barriers that were calculated at 0.6 eV or less, with 1.5 eV or more for holes, were 0.5 eV too low on average. About a fifth of the library was added after this comparison: most of its magnets, ordered alloys and semimetals, every crystal of over 24 atoms, and those with Pr, Nd or a noble gas. Eleven electron barriers with those metals, seven of them Cr's, were then 0.77 eV off, or 0.43 without Cr on BN, which was 2.2 eV too low. Three more were stopped unfinished.", "properties": {"electron barrier": {"bar": "missed, with an error in a change of substrate of 0.63 eV, against a bar of 0.40 and 1.31 for predicting no change", "least_change_taken_as_resolved": "0.65 eV"}, "hole barrier": {"bar": "missed, with an error in a change of substrate of 0.80 eV, against a bar of 0.40 and 1.71 for predicting no change", "least_change_taken_as_resolved": "0.8 eV"}}, "failed": {"a barrier's change between two metals on one substrate": "an error of 0.44 eV, against a bar of 0.40 and 0.38 for predicting no change", "work of separation": "an error in a change of 1.04 J/m², against a bar of 0.45 and 0.54 for predicting no change"}}, "known_limit": "Against measurements of liquid metals on crystals with a gap, this method's works of separation did worse than predicting no change. They are those of ideal, clean faces, and can be many times the measured ones, above all on diamond, SiC and nitrides.", "no_result": "PbO₂ has no gap in HSE06 with spin–orbit coupling.", "run_times": ["r²SCAN+rVV10 potentials and edges of a bulk crystal in our DFT code (6 atoms): 19 s on 16 vCPUs (Intel Xeon).", "HSE06 band edges of a bulk crystal in our DFT code (6 atoms): 9 s on 16 vCPUs (AMD EPYC).", "structure search with the learned potential PET-MAD and D3 (263 atoms): 1,074 s on 16 vCPUs (AMD EPYC)."]}